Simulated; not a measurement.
{"formula": "HfZr3Mo8", "space_group": "R3m", "property": "orbital make-up of the electronic states", "method": {"name": "r²SCAN, with Löwdin's projections of the states", "program": "our DFT code", "known_error": "In our tests on 61 crystals, our DFT code and VASP agreed within 0.05 eV on a centre and 1 point on a share nine times in ten, but another choice of orbitals often changes a share by 10 to 60% of itself, and typically moves a centre by 0.1 eV, or by 0.3 for an early metal's d and 0.7 for a metal's p."}, "notes": ["Our DFT code projects the states on free atoms' orbitals, made orthogonal by Löwdin's method, and our own script averages over energy, so counts and shares are approximate.", "A shell's centre is the mean energy of the middle 80% of its filled states, over all its element's atoms, and its marks are the means around their 10% and 90% points. Its count includes its share of the bonds, so a formally empty shell has one too.", "Energies are from the Fermi level, and states are counted down to −17 eV. A shell may have gaps between its marks, so its centre is a mean and needn't be a level. Weight in a distant band can pull a mark far out, and the centre too.", "Densities of states are of both spins, and are converged to about 5%, except beside narrow peaks and in dips. Those at the Fermi level are averaged over about 0.1 eV, so beside a steep edge they take in its tail.", "The rest of the states lies in shells that aren't named, such as most elements' outer s, or in no orbital, as between the atoms. Most metals' empty p shells aren't projected on, so their neighbours' counts and shares take in part of that weight.", "These states are calculated without spin–orbit coupling, which would split Hf 5d."], "values": {"filled_shells": {"Hf 5d": {"electrons_per_atom": 2.8, "centre_eV": -1.73, "lower_mark_eV": -3.7, "upper_mark_eV": -0.5}, "Zr 4d": {"electrons_per_atom": 2.9, "centre_eV": -1.69, "lower_mark_eV": -3.6, "upper_mark_eV": -0.5}, "Mo 4d": {"electrons_per_atom": 5.2, "centre_eV": -2.28, "lower_mark_eV": -4.0, "upper_mark_eV": -0.8}}, "states_at_the_fermi_level_per_eV_per_atom": 0.52, "mean_states_per_eV_per_atom_in_ranges_from_the_fermi_level": {"−1.5 to 0 eV": 1.17, "−0.3 to 0 eV": 0.53, "0 to 0.3 eV": 0.49, "0 to 1.5 eV": 0.87}, "shares_at_the_fermi_level_percent": {"Mo 4d": 56, "Zr 4d": 22, "Hf 5d": 7, "the rest": 15}, "states_at_the_fermi_level_per_eV_per_atom_of_its_element": {"Hf 5d": 0.44, "Zr 4d": 0.46, "Mo 4d": 0.43}}, "structure": {"cell": {"a": 5.362, "c": 26.289}, "sites": [["Hf", "3a", 0, 0, 0], ["Zr", "3a", 0, 0, 0.1247], ["Zr", "3a", 0, 0, 0.4999], ["Zr", "3a", 0, 0, 0.6252], ["Mo", "3a", 0, 0, 0.3124], ["Mo", "3a", 0, 0, 0.8125], ["Mo", "9b", 0.1665, 0.8335, 0.8961], ["Mo", "9b", 0.1668, 0.8332, 0.3955]], "relaxed_in": "r²SCAN", "starting_structure": "a guess, made by putting other elements into another crystal's structure, and relaxing or resizing it with learned potentials"}, "ground_state": {"method": "r²SCAN", "program": "our DFT code", "energy_above_hull_meV_per_atom": 0, "magnetic_order": "none"}, "notes_on_the_results": {"notes": ["Within 1.5 eV of the Fermi level the density of states, per eV and atom and averaged over about 0.1 eV, is highest (1.69) at −0.90 eV. It stays above half of that from −2.68 to −0.48 eV, which reaches beyond those 1.5 eV. Within 1.5 eV of the Fermi level it is lowest (0.47) at +0.25 eV."]}, "run_times": {"this_property": ["Our DFT code, r²SCAN single point with density of states (12 atoms, 8×8×8 k-mesh, 14×14×14 k-mesh for the density of states): 82 s on 16 vCPUs (AMD EPYC)."]}}